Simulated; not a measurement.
{"formula": "RaUO4", "space_group": "Pbcm", "property": "Bader charges", "method": {"name": "r²SCAN, with Bader's analysis of the density", "program": "our DFT code", "known_error": "In our tests on over 100 crystals, our DFT code's and VASP's mean charges of an element differed by 0.01 e in the median, and by about 0.3 e at most, in perchlorates, where our DFT code's match a calculation with all the electrons."}, "notes": ["Sites are numbered by element in the order of the structure's list, and are given only where an element's atoms differ by 0.05 e or more.", "A Bader charge is not an oxidation state: in a salt it's usually smaller, and in an alloy it also counts how the atoms share the space.", "Our own script averages the atoms' charges, and gives any maximum of the density on a bond between two like atoms of a non-metal or metalloid to those atoms.", "The values leave out spin–orbit coupling.", "The remaining notes are on the crystal's structure and ground state.", "Nearly all the compounds of Ra from which the hull is built are copies of like elements' compounds, so a missing competing phase is likelier than usual.", "Where empty 5f levels set the gap, that in r²SCAN can be far narrower than a hybrid functional's, and we haven't tested it against measurement.", "With spin–orbit coupling a gap in r²SCAN is usually too narrow, so it needn't be nearer the real one than the gap without."], "structure": {"cell": {"a": 5.944, "b": 8.228, "c": 8.31}, "sites": [["Ra", "4d", 0.4813, 0.1968, 0.25], ["U", "4a", 0, 0, 0], ["O", "4c", 0.1382, 0.25, 0], ["O", "4d", 0.111, 0.524, 0.25], ["O", "8e", 0.2916, 0.5722, 0.5641]], "relaxed_in": "r²SCAN", "starting_structure": "a guess, made by putting other elements into another crystal's structure, with its cell estimated from like compounds, by learned potentials and a fit to DFT's volumes"}, "values": {"mean_charges_e": {"Ra": 1.68, "U": 2.99, "O": -1.17}, "charges_of_unlike_sites_e": {"O1": -1.23, "O2": -1.21, "O3": -1.11}, "mean_basin_volumes_Å3": {"Ra": 27.0, "U": 14.5, "O": 15.0}}, "ground_state": {"method": "r²SCAN", "program": "our DFT code", "energy_above_hull_meV_per_atom": 0, "magnetic_order": "none"}, "notes_on_the_results": {"notes": ["The remaining notes are on the crystal's structure and ground state.", "An estimate puts this formula's other structure higher. It rests on a stored DFT result in our DFT code's r²SCAN+rVV10, shifted by a fit to the scale of our DFT code's r²SCAN. Only the shift depends on a structure that a learned potential relaxed."]}, "run_times": {"this_property": ["Our DFT code, r²SCAN single point with Bader charges (24 atoms, 120 k-points): 53 s on 16 vCPUs (Intel Xeon)."]}}